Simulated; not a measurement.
{"material": "F-43m NiMnSb(110) on P-43m Cu₃NbSe₄(110)", "family": "metals on semiconductors and insulators", "design": {"substrate": "Cu3NbSe4", "film": "NiMnSb", "fit": 1}, "method": "One abrupt interface between two stoichiometric slabs in vacuum, at 0 K, with the film strained to the substrate. Indices are on the axes of each space group's standard setting. Each crystal was relaxed beforehand in r²SCAN+rVV10 in VASP. The learned potential PET-MAD ranked its faces and endings, and with D3 chose the arrangement, and but for magnetic metals and some other magnets set the film's thinning and inner displacements and each slab's far face, which DFT holds as they are. r²SCAN+rVV10 in our DFT code (PAW, 480 eV, dipole correction) relaxed up to 6 Å on each side of the interface, and the same atoms of each slab alone, for up to three pairs of endings. The values are those of the pair with the highest work of separation less the cost of its two cuts, which is the potential's less what the bare slabs gain in DFT. Band edges are those of the unstrained bulk crystals in HSE06, plus any spin–orbit shift from r²SCAN in VASP, lined up by the atoms' potentials in each slab's middle, and followed to the interface along any field there.", "check_against_measurements": {"summary": "The barriers were compared with published measurements on 249 pairs, whatever face was measured and with a pair's two barriers related by its measured gap, and were 0.45 eV off for electrons and 0.53 for holes (root mean square), with the largest misses on wide gaps. Their differences between two substrates under one metal beat predicting none, though for electrons only narrowly without the gaps of over 5 eV, but those between two metals on one substrate didn't: they were 0.44 eV off against 0.38, though 70% of those measured at 0.2 eV or more had the right sign. The works were compared with those of 62 pairs, mostly from liquid drops on ceramics or glass and then raised by 28% (the median by which the solid metals' calculated surface energies exceed their liquids' measured surface tensions), and were 0.76 J/m² too high on average, most of all on nitrides, SiC and diamond, and their differences were worse than predicting none (1.04 against 0.54 J/m²). The dipole is unchecked. Where two metals' barriers were calculated to differ by 0.65 eV or more, the measured difference was typically a third of that, so a ranking of metals is the calculation's, and may not hold in real contacts. The 25 electron barriers that were calculated at 0.6 eV or less, with 1.5 eV or more for holes, were 0.5 eV too low on average. About a fifth of the library was added after this comparison: most of its magnets, ordered alloys and semimetals, every crystal of over 24 atoms, and those with Pr, Nd or a noble gas. Eleven electron barriers with those metals, seven of them Cr's, were then 0.77 eV off, or 0.43 without Cr on BN, which was 2.2 eV too low. Three more were stopped unfinished.", "properties": {"electron barrier": {"bar": "missed, with an error in a change of substrate of 0.63 eV, against a bar of 0.40 and 1.31 for predicting no change", "least_change_taken_as_resolved": "0.65 eV"}, "hole barrier": {"bar": "missed, with an error in a change of substrate of 0.80 eV, against a bar of 0.40 and 1.71 for predicting no change", "least_change_taken_as_resolved": "0.8 eV"}}, "failed": {"a barrier's change between two metals on one substrate": "an error of 0.44 eV, against a bar of 0.40 and 0.38 for predicting no change", "work of separation": "an error in a change of 1.04 J/m², against a bar of 0.45 and 0.54 for predicting no change"}}, "known_limit": "Against measurements of liquid metals on crystals with a gap, this method's works of separation did worse than predicting no change. They are those of ideal, clean faces, and can be many times the measured ones, above all on diamond, SiC and nitrides.", "warnings": ["r²SCAN often makes a magnetic metal's moments too large, as it may NiMnSb's.", "Nothing tests how far the two crystals would react in time, or whether this interface could be grown. Other faces, endings or oxygen contents can give very different values."], "caution": "Some of these results are doubtful; see the notes after them.", "substrate": {"formula": "Cu3NbSe4", "space_group": "P-43m", "lattice_lengths_A": [5.622, 5.622, 5.622], "face": "(110)", "cells_in_the_ending": 1, "outer_planes_before_relaxing": "CuSe, CuNbSe₂ at 2.0 Å (the cut goes through a plane of Cu₂Se₂, and leaves it partly filled, with CuSe)", "on_the_relaxed_bare_face": "each element's outermost atom lies at a depth of 0.0 Å for Se, 1.8 Å for Nb and 1.9 Å for Cu", "hse06_gap_eV": 2.15, "r2scan_rvv10_gap_without_spin_orbit_coupling_eV": 1.51, "spin_orbit_coupling_included": true, "bare_ionisation_energy_eV": 6.52, "bare_electron_affinity_eV": 4.37}, "film": {"formula": "NiMnSb", "space_group": "F-43m", "lattice_lengths_A": [5.867, 5.867, 5.867], "face": "(110)", "cells_in_the_ending": 1, "outer_planes_before_relaxing": "NiMnSb, NiMnSb at 2.1 Å", "on_the_relaxed_bare_face": "each element's outermost atom lies at a depth of 0.0 Å for Sb, 0.2 Å for Mn and 0.3 Å for Ni", "note": "The lattice lengths are the unstrained crystal's, and the bare levels the strained film's.", "bare_work_function_eV": 4.54}, "fit": "2 cells of NiMnSb(110) on 1 of Cu₃NbSe₄(110), with [001] along [001], in 44.7 Å² and 84 atoms; the film is strained by −4.2% and −4.2% in the plane and +4.6% along its normal", "values": {"electron_barrier_eV": 1.34, "hole_barrier_eV": 0.81, "work_of_separation_J_per_m2": 1.06, "shortest_distance_across_A": 2.32, "interface_dipole_eV": -1.17}, "standard_errors": {}, "definitions": {"electron_barrier_eV": "The substrate's conduction edge less the Fermi level.", "hole_barrier_eV": "The Fermi level less the substrate's valence edge.", "work_of_separation_J_per_m2": "The energy to part the interface into two relaxed slabs, with the film still strained.", "shortest_distance_across_A": "The shortest distance between an atom of the substrate and one of the film.", "interface_dipole_eV": "How far joining raises the film's levels against the substrate's, from where a common vacuum level puts them."}, "search": ["the learned potential PET-MAD, with D3's dispersion, relaxed 32 placings, and has a work of separation of 1.59 J/m² for this one", "Cu₃NbSe₄ ends, before relaxing and in one cell of its face, in CuSe, CuNbSe₂ at 2.0 Å (the cut goes through a plane of Cu₂Se₂, and leaves it partly filled, with CuSe)", "NiMnSb ends, before relaxing and in one cell of its face, in NiMnSb, NiMnSb at 2.1 Å", "the potential has no spin, and was given Ti in place of Mn", "in the search, magnetic NiMnSb kept its bulk's structure throughout"], "other_endings": [], "bonding": "shortest distance across 2.32 Å (Ni–Se, the film's atom first); contacts within 1.17 times their covalent radii and 0.7 Å of both atoms' shortest: Ni–Se 2.2 per nm² at 2.32 Å, Mn–Se 4.5 per nm² at 2.47–2.54 Å, Ni–Cu 4.5 per nm² at 2.52–2.55 Å, Mn–Cu 6.7 per nm² at 2.53–2.71 Å, Sb–Cu 6.7 per nm² at 2.90–3.12 Å, Mn–Nb 2.2 per nm² at 3.05 Å, Sb–Nb 2.2 per nm² at 3.15 Å", "magnetism": ["bulk NiMnSb is ferromagnetic, with 3.9 µB on Mn and 4.0 µB for each formula unit, which came lowest from 9 collinear starts in VASP's r²SCAN before it was relaxed, by 77 meV for each magnetic atom; longer and non-collinear orders weren't tried, and the real crystal's may differ", "in our DFT code's spheres, which differ from VASP's, its magnetic atoms nearest the interface have 3.6 µB on Mn, against 3.9 µB on Mn at the bare face; inside the slab they have 3.7 µB on Mn", "with spins started as in the bulk, the joined cell has 47.2 µB, and its parts 48.9"], "moments_of_the_structures_atoms_bohr_magnetons": [0.0, 0.0, 0.0, -0.0, 0.0, 0.0, -0.0, -0.0, -0.0, 0.0, -0.0, -0.0, -0.0, 0.0, -0.0, -0.0, -0.0, -0.0, -0.0, -0.0, -0.0, -0.0, -0.0, -0.0, -0.0, -0.0, -0.0, 0.0, -0.0, -0.0, -0.0, -0.0, -0.0, -0.0, -0.0, 0.0, -0.0, -0.0, -0.02, -0.01, -0.01, -0.0, 0.0, -0.02, -0.03, -0.01, 0.01, -0.06, 3.87, 0.16, -0.09, 3.74, 0.2, -0.04, 3.73, 0.24, -0.05, 3.7, 0.23, -0.06, 3.63, 0.21, -0.05, 3.62, 0.01, -0.09, 3.87, 0.16, -0.09, 3.74, 0.21, -0.04, 3.74, 0.24, -0.05, 3.71, 0.23, -0.05, 3.73, 0.19, -0.06, 3.65, 0.14, -0.06], "structure": {"cell_A": [[5.622, 0.0, 0.0], [0.0, 7.951, 0.0], [0.0, 0.0, 50.4]], "symbols": "Se Cu Cu Nb Se Se Se Cu Cu Se Cu Nb Se Se Se Cu Cu Se Cu Nb Se Se Se Cu Cu Se Cu Nb Se Se Se Cu Cu Se Cu Nb Se Se Se Cu Cu Se Cu Nb Se Se Cu Se Mn Ni Sb Mn Ni Sb Mn Ni Sb Mn Ni Sb Mn Ni Sb Mn Ni Sb Mn Ni Sb Mn Ni Sb Mn Ni Sb Mn Ni Sb Mn Ni Sb Mn Ni Sb", "substrate_atoms": 48, "positions_from_the_learned_potential_A": [[4.3, 0.24, 7.35], [3.05, 2.12, 7.84], [0.01, 0.03, 9.37], [2.81, 7.94, 9.32], [1.38, 2.06, 9.46], [1.4, 6.0, 9.32], [4.23, 3.98, 11.34], [2.76, 5.95, 11.32], [2.85, 1.96, 11.38], [4.21, 7.91, 11.33], [0.0, 3.98, 13.33], [2.81, 3.98, 13.33], [1.4, 5.98, 13.33], [1.4, 1.98, 13.33], [4.23, 0.0, 15.31], [2.81, 1.99, 15.32], [2.81, 5.96, 15.32], [4.23, 3.98, 15.33], [0.0, 0.0, 17.31], [2.81, 0.0, 17.31], [1.4, 2.0, 17.31], [1.4, 5.95, 17.31], [4.23, 3.98, 19.28], [2.81, 5.96, 19.3], [2.81, 1.99, 19.3], [4.23, 0.0, 19.31], [0.0, 3.98, 21.28], [2.81, 3.98, 21.28], [1.4, 5.98, 21.28], [1.4, 1.98, 21.28], [4.23, 0.0, 23.26], [2.81, 1.99, 23.27], [2.81, 5.96, 23.27], [4.23, 3.98, 23.28], [0.0, 0.0, 25.26], [2.81, 0.0, 25.26], [1.4, 2.0, 25.26], [1.4, 5.95, 25.26], [4.23, 4.0, 27.39], [2.85, 5.93, 27.24], [2.8, 2.06, 27.21], [4.22, 0.03, 27.26], [5.5, 4.39, 29.48], [2.68, 3.86, 29.34], [1.63, 6.14, 29.24], [1.06, 2.17, 28.87], [3.73, 6.04, 30.51], [3.9, 1.87, 30.52], [1.2, 2.05, 43.05], [2.6, 0.06, 43.05], [4.01, 2.05, 43.05], [4.01, 0.06, 40.88], [5.42, 2.05, 40.88], [1.2, 0.06, 40.88], [1.2, 2.05, 38.71], [2.6, 0.06, 38.71], [4.01, 2.05, 38.71], [4.01, 0.06, 36.54], [5.42, 2.05, 36.54], [1.2, 0.06, 36.54], [1.2, 2.05, 34.37], [2.6, 0.06, 34.37], [4.01, 2.05, 34.37], [4.01, 0.06, 32.2], [5.42, 2.05, 32.2], [1.2, 0.06, 32.2], [1.2, 6.02, 43.05], [2.6, 4.03, 43.05], [4.01, 6.02, 43.05], [4.01, 4.03, 40.88], [5.42, 6.02, 40.88], [1.2, 4.03, 40.88], [1.2, 6.02, 38.71], [2.6, 4.03, 38.71], [4.01, 6.02, 38.71], [4.01, 4.03, 36.54], [5.42, 6.02, 36.54], [1.2, 4.03, 36.54], [1.2, 6.02, 34.37], [2.6, 4.03, 34.37], [4.01, 6.02, 34.37], [4.01, 4.03, 32.2], [5.42, 6.02, 32.2], [1.2, 4.03, 32.2]], "relaxed_positions_A": [[4.3, 0.24, 7.35], [3.05, 2.12, 7.84], [0.01, 0.03, 9.37], [2.81, 7.94, 9.32], [1.38, 2.06, 9.46], [1.4, 6.0, 9.32], [4.23, 3.98, 11.34], [2.76, 5.95, 11.32], [2.85, 1.96, 11.38], [4.21, 7.91, 11.33], [0.0, 3.98, 13.33], [2.81, 3.98, 13.33], [1.4, 5.98, 13.33], [1.4, 1.98, 13.33], [4.23, 0.0, 15.31], [2.81, 1.99, 15.32], [2.81, 5.96, 15.32], [4.23, 3.98, 15.33], [0.0, 0.0, 17.31], [2.81, 0.0, 17.31], [1.4, 2.0, 17.31], [1.4, 5.95, 17.31], [4.23, 3.98, 19.28], [2.81, 5.96, 19.3], [2.81, 1.99, 19.3], [4.23, 0.0, 19.31], [0.0, 3.98, 21.28], [2.81, 3.98, 21.28], [1.4, 5.98, 21.28], [1.4, 1.98, 21.28], [4.23, 0.0, 23.26], [2.81, 1.99, 23.27], [2.81, 5.96, 23.27], [4.23, 3.98, 23.28], [0.0, 0.0, 25.26], [2.81, 0.0, 25.26], [1.4, 2.0, 25.26], [1.4, 5.95, 25.26], [4.3, 4.03, 27.56], [2.85, 5.89, 27.23], [2.86, 2.07, 27.2], [4.22, -0.0, 27.26], [5.13, 4.94, 29.85], [2.6, 3.87, 29.36], [1.45, 6.12, 29.14], [1.12, 2.11, 28.82], [3.14, 6.14, 30.85], [4.04, 1.92, 30.57], [1.25, 2.03, 42.98], [2.65, 0.04, 42.98], [4.06, 2.03, 42.98], [4.06, 0.04, 40.82], [5.46, 2.03, 40.82], [1.25, 0.04, 40.82], [1.25, 2.03, 38.65], [2.65, 0.04, 38.65], [4.06, 2.03, 38.65], [4.03, 0.04, 36.52], [5.46, 2.03, 36.54], [1.27, 0.03, 36.51], [1.24, 2.01, 34.36], [2.64, 0.04, 34.42], [4.11, 2.03, 34.41], [3.98, 0.12, 32.26], [5.52, 2.01, 32.36], [1.29, -0.04, 32.22], [1.25, 6.0, 42.98], [2.65, 4.01, 42.98], [4.06, 6.0, 42.98], [4.06, 4.01, 40.82], [5.46, 6.0, 40.82], [1.25, 4.01, 40.82], [1.25, 6.0, 38.65], [2.65, 4.01, 38.65], [4.06, 6.0, 38.65], [4.03, 4.01, 36.51], [5.43, 6.0, 36.51], [1.28, 4.02, 36.49], [1.18, 5.99, 34.31], [2.64, 4.01, 34.36], [4.07, 6.0, 34.35], [3.98, 3.95, 32.09], [5.29, 5.99, 32.16], [1.26, 4.05, 32.2]], "largest_force_eV_per_A": 0.071}, "notes_on_the_results": {"warnings": ["Cu₃NbSe₄'s bare levels, and so the dipole, are those of its partly filled plane, and may be far from a real surface's. So may the line-up, where the crystals hardly bond.", "The joined cell has rearranged, moving an atom of Se in Cu₃NbSe₄ by 2.2 Å, and another search could end elsewhere.", "The crystals have begun to react or mix, and the values include that. These atoms have lost at least half of their shortest bonds to their own crystal, and are bonded to the other: 2 Cu of Cu₃NbSe₄ (from Se to Ni) and 1 Se of Cu₃NbSe₄ (from Cu to Ni).", "Alone, the slab of Cu₃NbSe₄ has rearranged, moving an atom of Cu by 2.9 Å. Its bare levels are that slab's, and the work is measured against it."]}, "run_times": ["structure search with the learned potential PET-MAD and D3 (84 atoms): 159 s on 16 vCPUs (Intel Xeon).", "r²SCAN+rVV10 potentials and edges of a bulk crystal in our DFT code (8 atoms): 6 s on 16 vCPUs (AMD EPYC).", "HSE06 band edges of a bulk crystal in our DFT code (8 atoms): 23 s on 16 vCPUs (AMD EPYC).", "r²SCAN+rVV10 relaxation of a slab in our DFT code, 3 runs (36 to 84 atoms): 132 to 2,230 s each on 16 vCPUs (Intel Xeon).", "r²SCAN+rVV10 single point of a slab in our DFT code, 3 runs (36 to 84 atoms): 71 to 757 s each on 16 vCPUs (Intel Xeon)."]}